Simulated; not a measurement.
{"material": "Pbcn BiVO₄(010) on Ia-3 Lu₂O₃(100)", "family": "junctions of semiconductors and insulators", "design": {"substrate": "Lu2O3", "film": "BiVO4 Pbcn", "fit": 1}, "method": "One abrupt interface between two stoichiometric slabs in vacuum, at 0 K, with the film strained to the substrate. Indices are on the axes of each space group's standard setting. Each crystal was relaxed beforehand in r²SCAN+rVV10 in VASP. The learned potential PET-MAD ranked its faces and endings, and with D3 chose the arrangement, and but for magnetic metals and some other magnets set the film's thinning and inner displacements and each slab's far face, which DFT holds as they are. r²SCAN+rVV10 in our DFT code (PAW, 480 eV, dipole correction) relaxed up to 6 Å on each side of the interface, and the same atoms of each slab alone, for up to three pairs of endings. The values are those of the pair with the highest work of separation less the cost of its two cuts, which is the potential's less what the bare slabs gain in DFT. Band edges are those of the unstrained bulk crystals in HSE06, plus any spin–orbit shift from r²SCAN in VASP, lined up by the atoms' potentials in each slab's middle, and followed to the interface along any field there.", "check_against_measurements": {"summary": "The valence offsets were compared with published measurements on 103 pairs, whatever face was measured, and the conduction offsets on 40, many of them derived from measured gaps. They were 0.91 and 0.93 eV off (root mean square). Half of the valence offsets were within 0.38 eV, but 19 missed by over 1 eV, and the worst by 3.9 eV. Sorted afterwards, those with a face that is said to be made neutral by a partly filled plane, or with a warning of a field, did no better than predicting no change, and those with a gap of over 6 eV were about 1.2 eV off. The work and the dipole are unchecked. About a fifth of the library was added after this comparison: most of its magnets, ordered alloys and semimetals, every crystal of over 24 atoms, and those with Pr, Nd or a noble gas.", "properties": {"valence offset": {"bar": "missed, with a mean error in a change of 0.92 eV, against a bar of 0.35 and 1.76 for predicting no change", "least_change_taken_as_resolved": "0.95 eV"}, "conduction offset": {"bar": "missed, with a mean error in a change of 0.70 eV, against a bar of 0.35 and 1.42 for predicting no change", "least_change_taken_as_resolved": "0.95 eV"}}}, "warnings": ["The 4f electrons of Lu are held in the core, as for a trivalent atom, by pslibrary's PAW files with an added f projector that was set by agreement with VASP.", "Only those faces of Lu₂O₃ that have small cells were tried, so it may have one of lower energy.", "Nothing tests how far the two crystals would react in time, or whether this interface could be grown. Other faces, endings or oxygen contents can give very different values."], "caution": "Some of these results are doubtful; see the notes after them.", "substrate": {"formula": "Lu2O3", "space_group": "Ia-3", "face": "(100)", "cells_in_the_ending": 1, "outer_planes_before_relaxing": "O₂, Lu₂ at 1.2 Å, Lu₂ at 1.6 Å, O₆ at 2.4 Å (the cut goes through a plane of O₈, and leaves it partly filled, with O₂)", "on_the_relaxed_bare_face": "each element's outermost atom lies at a depth of 0.0 Å for O and 1.1 Å for Lu", "hse06_gap_eV": 5.72, "r2scan_rvv10_gap_without_spin_orbit_coupling_eV": 4.64, "spin_orbit_coupling_included": true, "bare_ionisation_energy_eV": 7.8, "bare_electron_affinity_eV": 2.09}, "film": {"formula": "BiVO4", "space_group": "Pbcn", "face": "(010)", "cells_in_the_ending": 1, "outer_planes_before_relaxing": "O₂, BiV at 1.0 Å, O₂ at 1.9 Å, O₂ at 2.7 Å", "on_the_relaxed_bare_face": "each element's outermost atom lies at a depth of 0.0 Å for O, 1.0 Å for Bi and 1.0 Å for V", "note": "The lattice lengths are the unstrained crystal's, and the bare levels the strained film's.", "hse06_gap_eV": 3.55, "r2scan_rvv10_gap_without_spin_orbit_coupling_eV": 2.7, "spin_orbit_coupling_included": true, "bare_ionisation_energy_eV": 8.14, "bare_electron_affinity_eV": 4.59}, "fit": "4 cells of BiVO₄(010) on 1 of Lu₂O₃(100), with [001] along [001], in 104.8 Å² and 352 atoms; the film is strained by +2.1% and −2.6% in the plane and +0.1% along its normal", "values": {"valence_offset_eV": -0.12, "conduction_offset_eV": -2.29, "work_of_separation_J_per_m2": 1.44, "shortest_distance_across_A": 1.94, "interface_dipole_eV": 0.22, "alignment": "between types I and II, as the two valence edges are nearly level"}, "standard_errors": {}, "definitions": {"valence_offset_eV": "The film's valence edge less the substrate's.", "conduction_offset_eV": "The film's conduction edge less the substrate's.", "work_of_separation_J_per_m2": "The energy to part the interface into two relaxed slabs, with the film still strained.", "shortest_distance_across_A": "The shortest distance between an atom of the substrate and one of the film.", "interface_dipole_eV": "How far joining raises the film's levels against the substrate's, from where a common vacuum level puts them."}, "search": ["the learned potential PET-MAD, with D3's dispersion, relaxed 64 placings of 2 pairs of endings, and has a work of separation of 1.51 J/m² for this one", "Lu₂O₃ ends, before relaxing and in one cell of its face, in O₂, Lu₂ at 1.2 Å, Lu₂ at 1.6 Å, O₆ at 2.4 Å (the cut goes through a plane of O₈, and leaves it partly filled, with O₂)", "BiVO₄ ends, before relaxing and in one cell of its face, in O₂, BiV at 1.0 Å, O₂ at 1.9 Å, O₂ at 2.7 Å"], "other_endings": ["in the same DFT with Lu₂O₃ ending in O, Lu₂ at 1.2 Å, Lu₂ at 1.6 Å, O₇ at 2.4 Å (the cut goes through a plane of O₈, and leaves it partly filled, with O), which ranks 0.26 J/m² behind: valence offset −1.51 eV, conduction offset −3.67 eV, dipole +0.76 eV and work of separation 1.24 J/m², with a bare ionisation energy of 5.88 eV for Lu₂O₃ and V–O nearest across (its joined cell's furthest atom, of O, moved 1.23 Å; less sure, for states deep in a bare slab's gap and a rearranged joined cell)"], "bonding": "shortest distance across 1.94 Å (V–O, the film's atom first); contacts within 1.17 times their covalent radii and 0.7 Å of both atoms' shortest: V–O 1.0 per nm² at 1.94 Å, Bi–O 1.9 per nm² at 2.09–2.32 Å, O–Lu 5.7 per nm² at 2.27–2.39 Å", "structure": {"cell_A": [[10.239, 0.0, 0.0], [0.0, 10.239, 0.0], [0.0, 0.0, 60.48]], "symbols": "O O Lu Lu Lu Lu O O O O O O O O O O Lu Lu Lu Lu Lu Lu Lu Lu O O O O O O O O O O O O Lu Lu Lu Lu Lu Lu Lu Lu O O O O O O O O O O O O Lu Lu Lu Lu Lu Lu Lu Lu O O O O O O O O O O O O Lu Lu Lu Lu Lu Lu Lu Lu O O O O O O O O O O O O Lu Lu Lu Lu Lu Lu Lu Lu O O O O O O O O O O O O Lu Lu Lu Lu Lu Lu Lu Lu O O O O O O O O O O O O Lu Lu Lu Lu Lu Lu Lu Lu O O O O O O O O O O Lu Lu Lu Lu O O O O Bi V O O O O V Bi O O O O Bi V O O O O V Bi O O O O Bi V O O O O V Bi O O O O Bi V O O O O V Bi O O O O Bi V O O O O V Bi O O O O Bi V O O O O V Bi O O O O Bi V O O O O V Bi O O O O Bi V O O O O V Bi O O O O Bi V O O O O V Bi O O O O Bi V O O O O V Bi O O O O Bi V O O O O V Bi O O O O Bi V O O O O V Bi O O O O Bi V O O O O V Bi O O O O Bi V O O O O V Bi O O O O Bi V O O O O V Bi O O O O Bi V O O O O V Bi O O", "substrate_atoms": 160, "positions_from_the_learned_potential_A": [[8.83, 6.4, 7.24], [6.52, 3.85, 7.25], [5.66, 2.55, 8.48], [9.7, 7.69, 8.48], [2.56, 0.0, 8.87], [7.68, 5.13, 8.39], [1.32, 8.5, 9.27], [9.05, 3.71, 9.54], [6.3, 6.54, 9.54], [3.8, 1.75, 9.27], [8.67, 9.15, 9.55], [6.69, 1.09, 9.56], [6.23, 3.75, 10.09], [1.27, 1.06, 10.05], [9.13, 6.49, 10.08], [3.85, 9.19, 10.05], [7.54, 7.77, 10.78], [7.82, 2.48, 10.78], [2.59, 2.45, 10.97], [2.53, 7.8, 10.97], [5.23, 0.36, 10.89], [9.99, 4.84, 11.0], [10.13, 9.89, 10.89], [5.37, 5.4, 11.0], [9.19, 1.2, 11.97], [3.98, 3.89, 11.92], [6.17, 9.04, 11.97], [1.14, 6.35, 11.92], [3.57, 1.12, 12.25], [1.54, 9.12, 12.25], [6.74, 6.27, 12.33], [8.62, 3.98, 12.33], [3.92, 6.67, 12.22], [6.39, 1.57, 12.4], [8.97, 8.68, 12.4], [1.2, 3.57, 12.22], [2.56, 5.12, 13.11], [7.68, 0.0, 13.18], [9.9, 2.55, 13.5], [0.3, 7.68, 13.49], [5.46, 7.69, 13.5], [4.81, 2.56, 13.49], [7.68, 5.12, 13.89], [2.56, 0.0, 13.85], [6.35, 3.56, 14.63], [3.89, 8.68, 14.63], [1.23, 1.56, 14.63], [9.01, 6.68, 14.63], [6.68, 9.13, 14.75], [8.68, 1.11, 14.75], [3.56, 4.01, 14.75], [1.56, 6.23, 14.75], [1.11, 9.01, 15.09], [6.23, 6.35, 15.09], [4.01, 1.23, 15.09], [9.13, 3.89, 15.09], [2.56, 2.56, 16.08], [2.56, 7.68, 16.08], [7.68, 7.68, 16.08], [7.68, 2.56, 16.08], [0.0, 5.46, 16.08], [5.12, 9.9, 16.08], [5.12, 4.78, 16.08], [0.0, 0.34, 16.08], [4.01, 6.35, 17.08], [9.13, 9.01, 17.08], [1.11, 3.89, 17.08], [6.23, 1.23, 17.08], [8.68, 6.23, 17.41], [6.68, 4.01, 17.41], [1.56, 1.11, 17.41], [3.56, 9.13, 17.41], [9.01, 1.56, 17.53], [1.23, 6.68, 17.53], [3.89, 3.56, 17.53], [6.35, 8.68, 17.53], [7.68, 0.0, 18.3], [2.56, 5.12, 18.3], [4.78, 7.68, 18.64], [5.46, 2.56, 18.64], [0.34, 2.56, 18.64], [9.9, 7.68, 18.64], [2.56, 0.0, 18.98], [7.68, 5.12, 18.98], [1.23, 8.68, 19.75], [9.01, 3.56, 19.75], [6.35, 6.68, 19.75], [3.89, 1.56, 19.75], [1.56, 4.01, 19.87], [3.56, 6.23, 19.87], [8.68, 9.13, 19.87], [6.68, 1.11, 19.87], [6.23, 3.89, 20.21], [1.11, 1.23, 20.21], [9.13, 6.35, 20.21], [4.01, 9.01, 20.21], [7.68, 7.68, 21.2], [7.68, 2.56, 21.2], [2.56, 2.56, 21.2], [2.56, 7.68, 21.2], [5.12, 0.34, 21.2], [0.0, 4.78, 21.2], [0.0, 9.9, 21.2], [5.12, 5.46, 21.2], [9.13, 1.23, 22.2], [4.01, 3.89, 22.2], [6.23, 9.01, 22.2], [1.11, 6.35, 22.2], [3.56, 1.11, 22.53], [1.56, 9.13, 22.53], [6.68, 6.23, 22.53], [8.68, 4.01, 22.53], [3.89, 6.68, 22.65], [6.35, 1.56, 22.65], [9.01, 8.68, 22.65], [1.23, 3.56, 22.65], [2.56, 5.12, 23.4], [7.68, 10.24, 23.44], [9.93, 2.55, 23.81], [0.34, 7.69, 23.81], [5.43, 7.69, 23.81], [4.78, 2.55, 23.81], [7.68, 5.12, 24.19], [2.56, 10.24, 24.13], [6.33, 3.57, 25.07], [3.86, 8.66, 24.9], [1.26, 1.57, 24.89], [9.03, 6.67, 25.06], [6.67, 9.13, 25.01], [8.69, 1.1, 25.01], [3.5, 3.99, 24.95], [1.62, 6.25, 24.95], [1.06, 9.04, 25.32], [6.24, 6.35, 25.37], [4.06, 1.2, 25.32], [9.11, 3.88, 25.37], [2.66, 2.43, 26.51], [2.46, 7.8, 26.51], [7.65, 7.85, 26.34], [7.71, 2.38, 26.34], [0.23, 5.4, 26.27], [5.06, 9.9, 26.46], [4.89, 4.83, 26.27], [0.05, 0.33, 26.45], [3.98, 6.44, 27.31], [8.97, 9.15, 27.28], [1.14, 3.78, 27.28], [6.39, 1.08, 27.29], [1.53, 1.1, 27.72], [3.59, 9.12, 27.75], [9.01, 1.65, 27.9], [1.18, 6.57, 27.7], [3.94, 3.66, 27.71], [6.34, 8.57, 27.9], [7.68, 10.23, 28.63], [2.55, 5.11, 28.59], [4.64, 7.73, 28.95], [0.47, 2.48, 28.94], [1.19, 4.23, 29.96], [3.83, 6.02, 30.02], [4.01, 5.8, 53.24], [6.23, 4.27, 53.23], [7.68, 2.5, 52.28], [5.12, 5.05, 52.27], [6.0, 6.36, 51.38], [4.24, 3.77, 51.35], [6.85, 3.72, 50.52], [8.53, 6.39, 50.52], [7.69, 5.05, 49.7], [5.13, 2.5, 49.55], [8.8, 4.35, 48.65], [6.58, 5.74, 48.66], [6.24, 3.18, 47.31], [4.02, 6.92, 47.3], [7.69, 5.05, 46.43], [5.13, 2.49, 46.24], [4.3, 3.79, 45.39], [5.96, 6.29, 45.4], [8.52, 6.3, 44.58], [6.85, 3.8, 44.59], [7.69, 2.49, 43.74], [5.13, 5.04, 43.56], [6.58, 6.92, 42.68], [8.8, 3.18, 42.68], [4.1, 5.84, 41.33], [6.16, 4.26, 41.33], [7.68, 2.49, 40.46], [5.13, 5.05, 40.25], [6.04, 6.32, 39.42], [4.21, 3.78, 39.41], [6.77, 3.78, 38.64], [8.6, 6.32, 38.63], [7.69, 5.05, 37.8], [5.12, 2.5, 37.59], [8.72, 4.26, 36.72], [6.66, 5.84, 36.72], [6.28, 3.26, 35.27], [4.05, 6.88, 35.36], [7.67, 5.03, 34.57], [5.12, 2.51, 34.29], [4.29, 3.81, 33.51], [6.01, 6.31, 33.54], [8.43, 6.61, 32.13], [6.93, 3.52, 32.23], [7.83, 2.29, 31.51], [4.99, 5.13, 31.55], [6.23, 7.23, 30.57], [9.1, 2.95, 30.6], [9.13, 5.8, 53.24], [1.11, 4.27, 53.23], [2.56, 2.5, 52.28], [0.0, 5.05, 52.27], [0.88, 6.36, 51.38], [9.36, 3.77, 51.35], [1.73, 3.72, 50.52], [3.41, 6.39, 50.52], [2.57, 5.05, 49.7], [0.01, 2.5, 49.55], [3.68, 4.35, 48.65], [1.46, 5.74, 48.66], [1.12, 3.18, 47.31], [9.14, 6.92, 47.3], [2.57, 5.05, 46.43], [0.01, 2.49, 46.24], [9.42, 3.79, 45.39], [0.84, 6.29, 45.4], [3.4, 6.3, 44.58], [1.73, 3.8, 44.59], [2.57, 2.49, 43.74], [0.01, 5.04, 43.56], [1.46, 6.92, 42.68], [3.68, 3.18, 42.68], [9.21, 5.84, 41.33], [1.04, 4.26, 41.33], [2.56, 2.49, 40.46], [0.01, 5.05, 40.25], [0.93, 6.32, 39.42], [9.33, 3.78, 39.41], [1.65, 3.78, 38.64], [3.49, 6.32, 38.63], [2.57, 5.05, 37.8], [0.0, 2.5, 37.59], [3.6, 4.26, 36.72], [1.54, 5.84, 36.72], [1.08, 3.22, 35.36], [9.09, 6.86, 35.29], [2.56, 5.05, 34.53], [10.22, 2.48, 34.32], [9.34, 3.77, 33.55], [0.82, 6.26, 33.56], [3.42, 6.37, 32.67], [1.69, 3.73, 32.67], [2.57, 2.5, 31.74], [0.08, 5.0, 31.56], [1.28, 6.97, 30.87], [3.77, 3.2, 30.84], [4.01, 0.68, 53.24], [6.23, 9.39, 53.23], [7.68, 7.62, 52.28], [5.12, 10.17, 52.27], [6.0, 1.24, 51.38], [4.24, 8.89, 51.35], [6.85, 8.84, 50.52], [8.53, 1.27, 50.52], [7.69, 10.17, 49.7], [5.13, 7.62, 49.55], [8.8, 9.47, 48.65], [6.58, 0.62, 48.66], [6.24, 8.3, 47.31], [4.02, 1.8, 47.3], [7.69, 10.17, 46.43], [5.13, 7.61, 46.24], [4.3, 8.91, 45.39], [5.96, 1.17, 45.4], [8.52, 1.18, 44.58], [6.85, 8.92, 44.59], [7.69, 7.61, 43.74], [5.13, 10.16, 43.56], [6.58, 1.8, 42.68], [8.8, 8.3, 42.68], [4.1, 0.72, 41.33], [6.16, 9.38, 41.33], [7.68, 7.61, 40.46], [5.13, 10.17, 40.25], [6.04, 1.2, 39.42], [4.21, 8.9, 39.41], [6.77, 8.9, 38.64], [8.6, 1.2, 38.63], [7.69, 10.17, 37.8], [5.12, 7.62, 37.59], [8.72, 9.38, 36.72], [6.66, 0.72, 36.72], [6.23, 8.36, 35.38], [4.07, 1.77, 35.38], [7.68, 10.16, 34.5], [5.16, 7.61, 34.31], [4.3, 8.98, 33.5], [5.97, 1.18, 33.47], [8.61, 1.15, 32.64], [6.78, 8.95, 32.65], [7.54, 7.86, 31.46], [5.06, 10.22, 31.81], [6.92, 1.29, 30.46], [8.43, 8.91, 30.44], [9.13, 0.68, 53.24], [1.11, 9.39, 53.23], [2.56, 7.62, 52.28], [0.0, 10.17, 52.27], [0.88, 1.24, 51.38], [9.36, 8.89, 51.35], [1.73, 8.84, 50.52], [3.41, 1.27, 50.52], [2.57, 10.17, 49.7], [0.01, 7.62, 49.55], [3.68, 9.47, 48.65], [1.46, 0.62, 48.66], [1.12, 8.3, 47.31], [9.14, 1.8, 47.3], [2.57, 10.17, 46.43], [0.01, 7.61, 46.24], [9.42, 8.91, 45.39], [0.84, 1.17, 45.4], [3.4, 1.18, 44.58], [1.73, 8.92, 44.59], [2.57, 7.61, 43.74], [0.01, 10.16, 43.56], [1.46, 1.8, 42.68], [3.68, 8.3, 42.68], [9.21, 0.72, 41.33], [1.04, 9.38, 41.33], [2.56, 7.61, 40.46], [0.01, 10.17, 40.25], [0.93, 1.2, 39.42], [9.33, 8.9, 39.41], [1.65, 8.9, 38.64], [3.49, 1.2, 38.63], [2.57, 10.17, 37.8], [0.0, 7.62, 37.59], [3.6, 9.38, 36.72], [1.54, 0.72, 36.72], [1.07, 8.34, 35.41], [9.16, 1.73, 35.39], [2.57, 10.15, 34.57], [0.02, 7.6, 34.32], [9.4, 8.91, 33.47], [0.85, 1.11, 33.52], [3.4, 1.26, 32.71], [1.74, 8.81, 32.75], [2.55, 7.61, 31.72], [0.07, 10.11, 31.85], [1.5, 1.59, 30.75], [3.56, 8.61, 30.75]], "relaxed_positions_A": [[8.83, 6.4, 7.24], [6.52, 3.85, 7.25], [5.66, 2.55, 8.48], [9.7, 7.69, 8.48], [2.56, 0.0, 8.87], [7.68, 5.13, 8.39], [1.32, 8.5, 9.27], [9.05, 3.71, 9.54], [6.3, 6.54, 9.54], [3.8, 1.75, 9.27], [8.67, 9.15, 9.55], [6.69, 1.09, 9.56], [6.23, 3.75, 10.09], [1.27, 1.06, 10.05], [9.13, 6.49, 10.08], [3.85, 9.19, 10.05], [7.54, 7.77, 10.78], [7.82, 2.48, 10.78], [2.59, 2.45, 10.97], [2.53, 7.8, 10.97], [5.23, 0.36, 10.89], [9.99, 4.84, 11.0], [10.13, 9.89, 10.89], [5.37, 5.4, 11.0], [9.19, 1.2, 11.97], [3.98, 3.89, 11.92], [6.17, 9.04, 11.97], [1.14, 6.35, 11.92], [3.57, 1.12, 12.25], [1.54, 9.12, 12.25], [6.74, 6.27, 12.33], [8.62, 3.98, 12.33], [3.92, 6.67, 12.22], [6.39, 1.57, 12.4], [8.97, 8.68, 12.4], [1.2, 3.57, 12.22], [2.56, 5.12, 13.11], [7.68, 0.0, 13.18], [9.9, 2.55, 13.5], [0.3, 7.68, 13.49], [5.46, 7.69, 13.5], [4.81, 2.56, 13.49], [7.68, 5.12, 13.89], [2.56, 0.0, 13.85], [6.35, 3.56, 14.63], [3.89, 8.68, 14.63], [1.23, 1.56, 14.63], [9.01, 6.68, 14.63], [6.68, 9.13, 14.75], [8.68, 1.11, 14.75], [3.56, 4.01, 14.75], [1.56, 6.23, 14.75], [1.11, 9.01, 15.09], [6.23, 6.35, 15.09], [4.01, 1.23, 15.09], [9.13, 3.89, 15.09], [2.56, 2.56, 16.08], [2.56, 7.68, 16.08], [7.68, 7.68, 16.08], [7.68, 2.56, 16.08], [0.0, 5.46, 16.08], [5.12, 9.9, 16.08], [5.12, 4.78, 16.08], [0.0, 0.34, 16.08], [4.01, 6.35, 17.08], [9.13, 9.01, 17.08], [1.11, 3.89, 17.08], [6.23, 1.23, 17.08], [8.68, 6.23, 17.41], [6.68, 4.01, 17.41], [1.56, 1.11, 17.41], [3.56, 9.13, 17.41], [9.01, 1.56, 17.53], [1.23, 6.68, 17.53], [3.89, 3.56, 17.53], [6.35, 8.68, 17.53], [7.68, 0.0, 18.3], [2.56, 5.12, 18.3], [4.78, 7.68, 18.64], [5.46, 2.56, 18.64], [0.34, 2.56, 18.64], [9.9, 7.68, 18.64], [2.56, 0.0, 18.98], [7.68, 5.12, 18.98], [1.23, 8.68, 19.75], [9.01, 3.56, 19.75], [6.35, 6.68, 19.75], [3.89, 1.56, 19.75], [1.56, 4.01, 19.87], [3.56, 6.23, 19.87], [8.68, 9.13, 19.87], [6.68, 1.11, 19.87], [6.23, 3.89, 20.21], [1.11, 1.23, 20.21], [9.13, 6.35, 20.21], [4.01, 9.01, 20.21], [7.68, 7.68, 21.2], [7.68, 2.56, 21.2], [2.56, 2.56, 21.2], [2.56, 7.68, 21.2], [5.12, 0.34, 21.2], [0.0, 4.78, 21.2], [0.0, 9.9, 21.2], [5.12, 5.46, 21.2], [9.13, 1.23, 22.2], [4.01, 3.89, 22.2], [6.23, 9.01, 22.2], [1.11, 6.35, 22.2], [3.56, 1.11, 22.53], [1.56, 9.13, 22.53], [6.68, 6.23, 22.53], [8.68, 4.01, 22.53], [3.89, 6.68, 22.65], [6.35, 1.56, 22.65], [9.01, 8.68, 22.65], [1.23, 3.56, 22.65], [2.56, 5.12, 23.36], [7.68, 10.24, 23.4], [9.92, 2.56, 23.77], [0.35, 7.7, 23.77], [5.44, 7.68, 23.77], [4.77, 2.55, 23.77], [7.68, 5.12, 24.17], [2.56, 10.24, 24.1], [6.32, 3.58, 25.05], [3.87, 8.68, 24.86], [1.25, 1.56, 24.87], [9.03, 6.66, 25.05], [6.67, 9.14, 24.97], [8.69, 1.11, 24.97], [3.5, 3.99, 24.92], [1.63, 6.26, 24.91], [1.08, 9.03, 25.3], [6.25, 6.36, 25.35], [4.04, 1.21, 25.29], [9.1, 3.88, 25.34], [2.64, 2.46, 26.43], [2.49, 7.78, 26.41], [7.64, 7.86, 26.27], [7.71, 2.38, 26.27], [0.23, 5.41, 26.2], [5.08, 9.91, 26.36], [4.88, 4.83, 26.21], [0.05, 0.34, 26.37], [3.98, 6.42, 27.33], [8.94, 9.19, 27.21], [1.15, 3.82, 27.27], [6.4, 1.07, 27.21], [1.51, 1.15, 27.66], [3.6, 9.11, 27.63], [9.0, 1.67, 27.84], [1.2, 6.56, 27.62], [3.91, 3.69, 27.65], [6.34, 8.6, 27.84], [7.68, 10.25, 28.52], [2.53, 5.12, 28.49], [4.63, 7.78, 28.83], [0.46, 2.49, 28.84], [1.29, 4.18, 29.95], [3.56, 6.24, 30.1], [4.03, 5.77, 53.09], [6.25, 4.24, 53.08], [7.7, 2.47, 52.13], [5.15, 5.02, 52.13], [6.03, 6.33, 51.23], [4.27, 3.74, 51.2], [6.87, 3.69, 50.38], [8.55, 6.36, 50.37], [7.71, 5.02, 49.55], [5.15, 2.47, 49.4], [8.82, 4.33, 48.5], [6.6, 5.71, 48.51], [6.26, 3.15, 47.16], [4.04, 6.89, 47.16], [7.71, 5.02, 46.28], [5.15, 2.46, 46.09], [4.32, 3.76, 45.24], [5.98, 6.26, 45.25], [8.54, 6.27, 44.43], [6.88, 3.77, 44.44], [7.71, 2.46, 43.59], [5.15, 5.01, 43.41], [6.6, 6.89, 42.53], [8.83, 3.15, 42.53], [4.12, 5.81, 41.18], [6.18, 4.23, 41.18], [7.71, 2.46, 40.31], [5.15, 5.02, 40.1], [6.07, 6.29, 39.27], [4.23, 3.75, 39.26], [6.79, 3.75, 38.49], [8.63, 6.29, 38.48], [7.71, 5.02, 37.65], [5.15, 2.47, 37.44], [8.74, 4.23, 36.57], [6.68, 5.81, 36.57], [6.34, 3.24, 35.15], [4.08, 6.88, 35.22], [7.68, 4.95, 34.39], [5.16, 2.5, 34.15], [4.34, 3.83, 33.37], [6.0, 6.23, 33.35], [8.44, 6.6, 31.99], [6.92, 3.57, 32.18], [7.84, 2.31, 31.44], [5.01, 5.13, 31.53], [6.18, 7.12, 30.44], [9.1, 3.02, 30.51], [9.15, 5.77, 53.09], [1.13, 4.24, 53.08], [2.58, 2.47, 52.13], [0.03, 5.02, 52.13], [0.91, 6.33, 51.23], [9.39, 3.74, 51.2], [1.75, 3.69, 50.38], [3.43, 6.36, 50.37], [2.6, 5.02, 49.55], [0.03, 2.47, 49.4], [3.7, 4.33, 48.5], [1.48, 5.71, 48.51], [1.14, 3.15, 47.16], [9.16, 6.89, 47.16], [2.59, 5.02, 46.28], [0.03, 2.46, 46.09], [9.44, 3.76, 45.24], [0.86, 6.26, 45.25], [3.42, 6.27, 44.43], [1.76, 3.77, 44.44], [2.59, 2.46, 43.59], [0.03, 5.01, 43.41], [1.48, 6.89, 42.53], [3.71, 3.15, 42.53], [9.24, 5.81, 41.18], [1.06, 4.23, 41.18], [2.59, 2.46, 40.31], [0.03, 5.02, 40.1], [0.95, 6.29, 39.27], [9.35, 3.75, 39.26], [1.67, 3.75, 38.49], [3.51, 6.29, 38.48], [2.59, 5.02, 37.65], [0.03, 2.47, 37.44], [3.62, 4.23, 36.57], [1.56, 5.81, 36.57], [1.09, 3.16, 35.23], [9.11, 6.85, 35.17], [2.55, 5.02, 34.37], [10.25, 2.41, 34.17], [9.36, 3.72, 33.41], [0.79, 6.19, 33.44], [3.4, 6.34, 32.58], [1.7, 3.69, 32.59], [2.55, 2.48, 31.59], [0.07, 4.93, 31.47], [1.15, 7.09, 30.75], [3.77, 3.17, 30.71], [4.03, 0.65, 53.09], [6.25, 9.36, 53.08], [7.7, 7.59, 52.13], [5.15, 10.14, 52.13], [6.03, 1.21, 51.23], [4.27, 8.86, 51.2], [6.87, 8.81, 50.38], [8.55, 1.24, 50.37], [7.71, 10.14, 49.55], [5.15, 7.59, 49.4], [8.82, 9.44, 48.5], [6.6, 0.59, 48.51], [6.26, 8.27, 47.16], [4.04, 1.77, 47.16], [7.71, 10.14, 46.28], [5.15, 7.58, 46.09], [4.32, 8.88, 45.24], [5.98, 1.15, 45.25], [8.54, 1.15, 44.43], [6.88, 8.89, 44.44], [7.71, 7.58, 43.59], [5.15, 10.13, 43.41], [6.6, 1.77, 42.53], [8.83, 8.27, 42.53], [4.12, 0.69, 41.18], [6.18, 9.35, 41.18], [7.71, 7.58, 40.31], [5.15, 10.14, 40.1], [6.07, 1.17, 39.27], [4.23, 8.87, 39.26], [6.79, 8.87, 38.49], [8.63, 1.17, 38.48], [7.71, 10.14, 37.65], [5.15, 7.59, 37.44], [8.74, 9.35, 36.57], [6.68, 0.69, 36.57], [6.28, 8.28, 35.22], [4.13, 1.8, 35.25], [7.73, 10.12, 34.31], [5.19, 7.58, 34.16], [4.36, 8.97, 33.37], [6.0, 1.17, 33.32], [8.63, 1.15, 32.52], [6.77, 8.9, 32.52], [7.5, 7.81, 31.31], [5.06, 10.22, 31.68], [6.95, 1.33, 30.38], [8.35, 8.87, 30.28], [9.15, 0.65, 53.09], [1.13, 9.36, 53.08], [2.58, 7.59, 52.13], [0.03, 10.14, 52.13], [0.91, 1.21, 51.23], [9.39, 8.86, 51.2], [1.75, 8.81, 50.38], [3.43, 1.24, 50.37], [2.6, 10.14, 49.55], [0.03, 7.59, 49.4], [3.7, 9.44, 48.5], [1.48, 0.59, 48.51], [1.14, 8.27, 47.16], [9.16, 1.77, 47.16], [2.59, 10.14, 46.28], [0.03, 7.58, 46.09], [9.44, 8.88, 45.24], [0.86, 1.15, 45.25], [3.42, 1.15, 44.43], [1.76, 8.89, 44.44], [2.59, 7.58, 43.59], [0.03, 10.13, 43.41], [1.48, 1.77, 42.53], [3.71, 8.27, 42.53], [9.24, 0.69, 41.18], [1.06, 9.35, 41.18], [2.59, 7.58, 40.31], [0.03, 10.14, 40.1], [0.95, 1.17, 39.27], [9.35, 8.87, 39.26], [1.67, 8.87, 38.49], [3.51, 1.17, 38.48], [2.59, 10.14, 37.65], [0.03, 7.59, 37.44], [3.62, 9.35, 36.57], [1.56, 0.69, 36.57], [1.1, 8.28, 35.28], [9.18, 1.68, 35.25], [2.54, 10.01, 34.33], [0.03, 7.56, 34.18], [9.42, 8.88, 33.33], [0.85, 1.04, 33.35], [3.4, 1.24, 32.56], [1.79, 8.77, 32.61], [2.65, 7.43, 31.33], [0.2, 9.97, 31.67], [1.48, 1.54, 30.63], [3.55, 8.72, 30.59]], "largest_force_eV_per_A": 0.17}, "notes_on_the_results": {"known_limit": "Where our DFT code holds a lanthanide's 4f shell in the core, it uses pslibrary's PAW files with an added f projector. That projector was set by agreement with VASP, so a repeat in VASP isn't wholly independent. Pbcn BiVO₄'s gap here, which adds spin–orbit shifts from r²SCAN in VASP to HSE06's edges at a set of k-points, is probably wider than HSE06's own. ", "warnings": ["Alone, the slab of Lu₂O₃ has states deep in its gap, as a face that isn't fully reconstructed does. Its bare levels, the dipole and the work may therefore be far from a real surface's, and so may the line-up where the crystals hardly bond.", "Relaxation hadn't settled in the joined cell (0.17 eV/Å)."]}, "run_times": ["structure search with the learned potential PET-MAD and D3 (352 atoms): 1,188 s on 16 vCPUs (AMD EPYC).", "r²SCAN+rVV10 potentials and edges of a bulk crystal in our DFT code (40 atoms): 13 s on 16 vCPUs (AMD EPYC).", "HSE06 band edges of a bulk crystal in our DFT code (40 atoms): 102 s on 60 vCPUs (AMD EPYC).", "r²SCAN+rVV10 potentials and edges of a bulk crystal in our DFT code (24 atoms): 9 s on 16 vCPUs (AMD EPYC).", "HSE06 band edges of a bulk crystal in our DFT code (24 atoms): 12 s on 60 vCPUs (AMD EPYC).", "r²SCAN+rVV10 relaxation of a slab in our DFT code, 7 runs (160 to 352 atoms): 1,217 to 31,926 s each on 16 vCPUs (Intel Xeon).", "r²SCAN+rVV10 single point of a slab in our DFT code, 4 runs (160 to 352 atoms): 237 to 7,918 s each on 16 vCPUs (AMD EPYC, Intel Xeon).", "r²SCAN+rVV10 relaxation of a slab in our DFT code (192 atoms): 283 s on 16 vCPUs (Intel Xeon).", "r²SCAN+rVV10 single point of a slab in our DFT code (192 atoms): 115 s on 16 vCPUs (Intel Xeon)."]}